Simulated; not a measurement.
{"formula": "AgAlP2O7", "space_group": "P2_1/c", "property": "band gap", "method": {"name": "HSE06, without phonons or spin–orbit coupling, but for the values that name the coupling", "program": "dft", "known_error": "In our tests on crystals other than halides to which it gave 4 to 6 eV, HSE06 missed 14 measured band gaps by 0.4 eV on average, nearly always too narrow, and 28 edges of absorption by as much, either way."}, "notes": ["Coordinates of k are in the reciprocal axes of the conventional cell."], "values": {"band_gap_eV": 5.32, "gap_type": "direct", "valence_top_at": "Γ", "conduction_bottom_at": "Γ", "least_direct_gap_eV": 5.32, "band_gap_with_spin_orbit_eV": 5.24}, "structure": {"cell": {"a": 7.235, "b": 7.816, "c": 9.33, "beta": 111.81}, "sites": [["Ag", "4e", 0.1992, 0.0278, 0.1809], ["Al", "4e", 0.2389, 0.0089, 0.7508], ["P", "4e", 0.1726, 0.7036, 0.9524], ["P", "4e", 0.4253, 0.2461, 0.0478], ["O", "4e", 0.0258, 0.5834, 0.84], ["O", "4e", 0.148, 0.61, 0.3976], ["O", "4e", 0.1812, 0.688, 0.1164], ["O", "4e", 0.3058, 0.201, 0.8815], ["O", "4e", 0.3132, 0.1339, 0.6117], ["O", "4e", 0.3831, 0.6458, 0.9466], ["O", "4e", 0.4965, 0.5874, 0.3517]], "relaxed_in": "r²SCAN", "starting_structure": "a guess, made by putting other elements into another crystal's structure, and relaxing or resizing it with learned potentials"}, "ground_state": {"method": "r²SCAN", "program": "dft", "energy_above_hull_meV_per_atom": 0, "band_gap_eV": 3.93, "magnetic_order": "none"}, "notes_on_the_results": {"notes": ["The valence bands are as high at a point near k = (0.31, 0, 0.08), to within 0.01 eV.", "The gap with spin–orbit coupling is HSE06's, less the 0.08 eV that the coupling takes from the gap in r²SCAN on this structure."]}, "run_times": {"this_property": ["HSE06 single point with band energies (44 atoms, 12 k-points, bands at 7 k-points): 29 s on 16 vCPUs (AMD EPYC).", "r²SCAN+SOC single point with band energies (44 atoms, 24 k-points, with a search for the band edges over many further k-points): 39 s on 16 vCPUs (AMD EPYC).", "Together these used 18 vCPU-minutes.", "Of these, the runs added for a study of the band edges with spin–orbit coupling (methods run: r²SCAN+SOC) used 10 vCPU-minutes.", "A calculation may also rest on runs that weren't added for it."]}}